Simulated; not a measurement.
{"material": "C2/c LaNbO₄(110) on P3₂21 SiO₂(01-11)", "family": "junctions of semiconductors and insulators", "design": {"substrate": "SiO2", "film": "LaNbO4", "fit": 1}, "method": "One abrupt interface between two stoichiometric slabs in vacuum, at 0 K, with the film strained to the substrate. Indices are on the axes of each space group's standard setting. Each crystal was relaxed beforehand in r²SCAN+rVV10 in VASP. The learned potential PET-MAD ranked its faces and endings, and with D3 chose the arrangement, and but for magnetic metals and some other magnets set the film's thinning and inner displacements and each slab's far face, which DFT holds as they are. r²SCAN+rVV10 in our DFT code (PAW, 480 eV, dipole correction) relaxed up to 6 Å on each side of the interface, and the same atoms of each slab alone, for up to three pairs of endings. The values are those of the pair with the highest work of separation less the cost of its two cuts, which is the potential's less what the bare slabs gain in DFT. That pair's bare substrate is then looked up in a table, made once beforehand, of the slabs that this library's calculations relaxed for the same cut of that face. The lowest in the same cell and on the same k-mesh is taken, unless one on another mesh, or in a smaller cell that tiles this one, is clearly lower. Any with more paired anions is passed over. The table's slab is run as it stands, in this cell and on this k-mesh, and here it's 0.49 J/m² lower than the search's own. So the work of separation, the substrate's bare levels and the dipole are that slab's. The bare film is the search's own, and may not be its lowest. The field that carries the joined cell's band edges to the interface is still fitted with the search's own slab. Band edges are those of the unstrained bulk crystals in HSE06, plus any spin–orbit shift, lined up by the atoms' potentials in each slab's middle, and followed to the interface along any field there. The spin–orbit shifts of LaNbO₄ are from r²SCAN in VASP.", "check_against_measurements": {"summary": "The valence offsets were compared with published measurements on 103 pairs, whatever face was measured, and the conduction offsets on 40, many of them derived from measured gaps. They were 0.91 and 0.93 eV off (root mean square). Half of the valence offsets were within 0.38 eV, but 19 missed by over 1 eV, and the worst by 3.9 eV. Sorted afterwards, those with a face that is said to be made neutral by a partly filled plane, or with a warning of a field, did no better than predicting no change, and those with a gap of over 6 eV were about 1.2 eV off. The work and the dipole are unchecked. About a fifth of the library was added after this comparison: most of its magnets, ordered alloys and semimetals, every crystal of over 24 atoms, and those with Pr, Nd or a noble gas.", "properties": {"valence offset": {"bar": "missed, with a mean error in a change of 0.92 eV, against a bar of 0.35 and 1.76 for predicting no change", "least_change_taken_as_resolved": "0.95 eV"}, "conduction offset": {"bar": "missed, with a mean error in a change of 0.70 eV, against a bar of 0.35 and 1.42 for predicting no change", "least_change_taken_as_resolved": "0.95 eV"}}}, "known_limit": "Our DFT code often warns that a k-mesh, which is shifted off Γ, lacks the crystal's symmetry. For 107 bulk crystals with that warning, the HSE06 gaps were within 0.1 eV of VASP's. Its effect on the slabs is untested.", "warnings": ["Nothing tests how far the two crystals would react in time, or whether this interface could be grown. Other faces, endings or oxygen contents can give very different values."], "caution": "Some of these results are doubtful; see the notes after them.", "substrate": {"formula": "SiO2", "space_group": "P3_221", "lattice_lengths_A": [4.874, 4.874, 5.383], "face": "(01-11)", "cells_in_the_ending": 1, "outer_planes_before_relaxing": "O, SiO at 0.9 Å, SiO₂ at 1.3 Å, SiO at 1.7 Å", "on_the_relaxed_bare_face": "each element's outermost atom lies at a depth of 0.0 Å for O and 0.9 Å for Si", "hse06_gap_eV": 7.86, "r2scan_rvv10_gap_without_spin_orbit_coupling_eV": 6.59, "spin_orbit_coupling_included": false, "bare_ionisation_energy_eV": 9.22, "bare_electron_affinity_eV": 1.36}, "film": {"formula": "LaNbO4", "space_group": "C2/c", "lattice_lengths_A": [7.321, 11.467, 5.193], "face": "(110)", "cells_in_the_ending": 1, "outer_planes_before_relaxing": "LaO, O at 0.5 Å, O at 0.8 Å, NbO at 1.4 Å", "on_the_relaxed_bare_face": "each element's outermost atom lies at a depth of 0.0 Å for O, 0.5 Å for La and 1.2 Å for Nb", "note": "The lattice lengths are the unstrained crystal's, and the bare levels the strained film's.", "hse06_gap_eV": 5.26, "r2scan_rvv10_gap_without_spin_orbit_coupling_eV": 4.21, "spin_orbit_coupling_included": true, "bare_ionisation_energy_eV": 6.15, "bare_electron_affinity_eV": 0.89}, "fit": "2 cells of LaNbO₄(110) on 2 of SiO₂(01-11), with [1-12] along [1-213], in 66.7 Å² and 204 atoms; the film is strained by +4.9% and −3.9% in the plane and +0.2% along its normal", "values": {"valence_offset_eV": 1.11, "conduction_offset_eV": -1.49, "work_of_separation_J_per_m2": 1.4, "shortest_distance_across_A": 1.58, "interface_dipole_eV": -1.96, "alignment": "straddling (type I), with the lower conduction edge in LaNbO₄ and the higher valence edge in LaNbO₄"}, "standard_errors": {}, "definitions": {"valence_offset_eV": "The film's valence edge less the substrate's.", "conduction_offset_eV": "The film's conduction edge less the substrate's.", "work_of_separation_J_per_m2": "The energy to part the interface into two relaxed slabs, with the film still strained.", "shortest_distance_across_A": "The shortest distance between an atom of the substrate and one of the film.", "interface_dipole_eV": "How far joining raises the film's levels against the substrate's, from where a common vacuum level puts them."}, "search": ["the learned potential PET-MAD, with D3's dispersion, relaxed 32 placings, and has a work of separation of 1.89 J/m² for this one, against its own bare slabs", "SiO₂ ends, before relaxing and in one cell of its face, in O, SiO at 0.9 Å, SiO₂ at 1.3 Å, SiO at 1.7 Å", "LaNbO₄ ends, before relaxing and in one cell of its face, in LaO, O at 0.5 Å, O at 0.8 Å, NbO at 1.4 Å"], "other_endings": [], "bonding": "shortest distance across 1.58 Å (O–Si, the film's atom first); contacts within 1.17 times their covalent radii and 0.7 Å of both atoms' shortest: O–Si 3.0 per nm² at 1.58–1.63 Å, Nb–O 1.5 per nm² at 2.11 Å, La–O 7.5 per nm² at 2.51–3.07 Å", "structure": {"cell_A": [[-2.437, 6.84, 0.0], [-9.748, 0.0, 0.0], [0.0, 0.0, 53.76]], "symbols": "O Si O O Si O O Si O O Si O O Si O O Si O O Si O O Si O O Si O O Si O O Si O O Si O O Si O O Si O O Si O O Si O O Si O O Si O O Si O O Si O O Si O O Si O O Si O O Si O O Si O O Si O O Si O O Si O O Si O O Si O O Si O O Si O O Si O O Si O O Si O O Si O La O O O Nb O O Nb O O O La La O O O Nb O O Nb O O O La La O O O Nb O O Nb O O O La La O O O Nb O O Nb O O O La La O O O Nb O O Nb O O O La La O O O Nb O O Nb O O O La La O O O Nb O O Nb O O O La La O O O Nb O O Nb O O O La", "substrate_atoms": 108, "positions_from_the_learned_potential_A": [[-11.08, 5.48, 7.4], [-1.07, 0.56, 9.36], [-3.07, 3.47, 8.19], [-9.86, 1.62, 8.66], [-2.14, 4.82, 8.51], [-2.57, 0.99, 9.21], [-8.1, 5.86, 9.3], [-3.56, 2.27, 9.08], [-11.04, 4.31, 9.87], [-3.77, 2.71, 10.64], [-11.03, 4.7, 11.4], [-0.72, 0.84, 11.31], [-10.04, 5.97, 11.68], [-9.58, 2.24, 11.83], [-2.69, 5.14, 12.03], [-10.6, 3.39, 12.26], [-8.59, 6.33, 12.25], [-3.77, 1.92, 13.09], [-8.64, 6.65, 13.83], [-3.74, 2.18, 14.68], [-10.51, 5.11, 14.83], [-2.78, 3.44, 15.0], [-9.57, 6.4, 15.12], [-10.09, 2.52, 15.23], [-3.2, 0.85, 15.41], [-11.05, 3.78, 15.55], [-8.64, 6.16, 16.41], [-11.08, 4.04, 17.15], [-8.62, 6.42, 18.0], [-3.2, 2.51, 18.15], [-0.35, 0.84, 18.33], [-2.26, 3.8, 18.44], [-10.09, 6.76, 18.56], [-8.07, 5.08, 18.73], [-3.74, 1.18, 18.88], [-1.33, 3.55, 19.73], [-3.77, 1.44, 20.47], [-11.05, 3.84, 21.33], [-8.07, 6.76, 21.51], [-10.08, 5.07, 21.73], [-9.68, 1.15, 21.68], [-2.78, 4.21, 21.86], [-10.51, 2.49, 22.05], [-8.59, 5.42, 22.24], [-3.71, 1.0, 23.02], [-8.5, 5.72, 23.84], [-3.58, 1.34, 24.58], [-10.25, 4.23, 25.03], [-2.48, 2.5, 24.85], [-9.26, 5.51, 25.25], [-9.81, 1.63, 25.45], [-10.35, 6.79, 25.4], [-1.12, 2.88, 25.62], [-8.42, 5.42, 26.59], [-6.2, 5.48, 7.4], [-5.94, 0.56, 9.36], [-7.94, 3.47, 8.19], [-4.99, 1.62, 8.66], [-7.02, 4.82, 8.51], [-7.45, 0.99, 9.21], [-3.23, 5.86, 9.3], [-8.44, 2.27, 9.08], [-6.17, 4.31, 9.87], [-8.65, 2.71, 10.64], [-6.15, 4.7, 11.4], [-5.6, 0.84, 11.31], [-5.16, 5.97, 11.68], [-4.7, 2.24, 11.83], [-7.57, 5.14, 12.03], [-5.73, 3.39, 12.26], [-3.71, 6.33, 12.25], [-8.64, 1.92, 13.09], [-3.77, 6.65, 13.83], [-8.62, 2.18, 14.68], [-5.64, 5.11, 14.83], [-7.66, 3.44, 15.0], [-4.7, 6.4, 15.12], [-5.22, 2.52, 15.23], [-8.07, 0.85, 15.41], [-6.18, 3.78, 15.55], [-3.77, 6.16, 16.41], [-6.2, 4.04, 17.15], [-3.74, 6.42, 18.0], [-8.07, 2.51, 18.15], [-5.22, 0.84, 18.33], [-7.14, 3.8, 18.44], [-5.22, 6.76, 18.56], [-3.2, 5.08, 18.73], [-8.62, 1.18, 18.88], [-6.2, 3.55, 19.73], [-8.64, 1.44, 20.47], [-6.19, 3.82, 21.32], [-3.33, 6.76, 21.3], [-5.25, 5.08, 21.63], [-4.69, 1.21, 21.76], [-7.66, 4.15, 21.87], [-5.61, 2.5, 22.05], [-3.77, 5.45, 22.14], [-8.94, 0.66, 23.04], [-3.78, 5.77, 23.73], [-8.55, 1.16, 24.5], [-5.77, 4.34, 24.62], [-7.5, 2.35, 24.19], [-4.69, 5.5, 25.04], [-4.99, 1.91, 25.15], [-3.1, 0.02, 25.37], [-6.32, 2.91, 25.12], [-3.79, 5.07, 26.31], [-6.04, 1.31, 46.01], [-0.2, 0.38, 46.36], [-4.04, 0.05, 45.72], [-2.91, 2.52, 45.49], [-6.19, 5.15, 45.14], [-8.01, 1.69, 44.74], [-5.29, 2.01, 44.03], [-3.41, 1.81, 43.83], [-1.1, 1.28, 43.59], [-3.3, 0.17, 42.82], [-3.06, 3.18, 42.65], [-7.23, 2.33, 42.52], [-7.27, 6.13, 41.22], [-5.28, 1.86, 41.13], [-8.61, 1.5, 40.73], [-1.16, 0.33, 40.4], [-4.92, 3.19, 39.9], [-3.11, 2.87, 39.64], [-3.88, 0.0, 39.11], [-4.51, 6.51, 38.85], [-5.83, 2.54, 38.36], [-8.13, 1.36, 38.02], [-1.71, 1.01, 37.63], [-5.82, 0.16, 37.53], [-5.88, 3.97, 36.22], [-6.33, 6.53, 36.13], [-3.57, 2.76, 35.73], [-5.87, 1.59, 35.4], [-3.53, 1.03, 34.9], [-1.73, 0.71, 34.64], [-8.59, 1.26, 34.11], [-6.79, 0.93, 33.85], [-4.45, 0.37, 33.36], [-3.1, 2.62, 33.02], [-6.42, 2.27, 32.63], [-0.76, 1.41, 32.57], [-4.52, 1.78, 31.23], [-8.54, 0.83, 31.17], [-2.33, 0.43, 31.0], [-7.33, 6.38, 30.37], [-4.71, 5.76, 29.9], [-6.38, 2.25, 29.61], [-3.27, 2.5, 29.29], [-1.52, 2.14, 28.84], [-5.98, 5.15, 28.52], [-1.69, 0.37, 28.32], [-4.97, 0.78, 27.86], [-4.89, 3.16, 27.69], [-2.38, 4.73, 46.01], [-6.29, 3.8, 46.36], [-10.14, 3.47, 45.72], [-9.01, 5.94, 45.49], [-9.85, 1.73, 45.14], [-4.36, 5.11, 44.74], [-11.38, 5.43, 44.03], [-9.51, 5.23, 43.83], [-7.2, 4.7, 43.59], [-9.39, 3.59, 42.82], [-9.16, 6.6, 42.65], [-3.58, 5.75, 42.52], [-1.17, 2.71, 41.22], [-11.37, 5.28, 41.13], [-4.95, 4.92, 40.73], [-7.25, 3.75, 40.4], [-11.01, 6.61, 39.9], [-9.2, 6.29, 39.64], [-9.97, 3.42, 39.11], [-8.17, 3.09, 38.85], [-2.18, 5.96, 38.36], [-4.48, 4.78, 38.02], [-7.8, 4.43, 37.63], [-2.16, 3.58, 37.53], [-9.54, 0.55, 36.22], [-9.99, 3.11, 36.13], [-9.66, 6.18, 35.73], [-2.21, 5.01, 35.4], [-9.63, 4.45, 34.9], [-7.82, 4.13, 34.64], [-4.94, 4.68, 34.11], [-3.13, 4.35, 33.85], [-10.54, 3.79, 33.36], [-9.19, 6.04, 33.02], [-2.76, 5.69, 32.63], [-6.9, 4.88, 32.51], [-10.53, 5.23, 31.15], [-5.04, 4.37, 31.06], [-8.35, 3.88, 30.9], [-10.57, 2.77, 30.46], [-8.16, 2.24, 30.03], [-2.91, 5.3, 29.54], [-9.74, 5.91, 28.92], [-7.83, 6.05, 28.5], [-9.16, 1.74, 28.47], [-6.82, 2.94, 26.63], [-1.49, 3.18, 27.19], [-11.77, 6.29, 27.55]], "relaxed_positions_A": [[-11.08, 5.48, 7.4], [-1.07, 0.56, 9.36], [-3.07, 3.47, 8.19], [-9.86, 1.62, 8.66], [-2.14, 4.82, 8.51], [-2.57, 0.99, 9.21], [-8.1, 5.86, 9.3], [-3.56, 2.27, 9.08], [-11.04, 4.31, 9.87], [-3.77, 2.71, 10.64], [-11.03, 4.7, 11.4], [-0.72, 0.84, 11.31], [-10.04, 5.97, 11.68], [-9.58, 2.24, 11.83], [-2.69, 5.14, 12.03], [-10.6, 3.39, 12.26], [-8.59, 6.33, 12.25], [-3.77, 1.92, 13.09], [-8.64, 6.65, 13.83], [-3.74, 2.18, 14.68], [-10.51, 5.11, 14.83], [-2.78, 3.44, 15.0], [-9.57, 6.4, 15.12], [-10.09, 2.52, 15.23], [-3.2, 0.85, 15.41], [-11.05, 3.78, 15.55], [-8.64, 6.16, 16.41], [-11.08, 4.04, 17.15], [-8.62, 6.42, 18.0], [-3.2, 2.51, 18.15], [-0.35, 0.84, 18.33], [-2.26, 3.8, 18.44], [-10.09, 6.76, 18.56], [-8.07, 5.08, 18.73], [-3.74, 1.18, 18.88], [-1.33, 3.55, 19.73], [-3.77, 1.44, 20.47], [-11.05, 3.84, 21.33], [-8.07, 6.75, 21.52], [-10.08, 5.07, 21.72], [-9.67, 1.15, 21.69], [-2.78, 4.2, 21.85], [-10.52, 2.48, 22.04], [-8.59, 5.41, 22.25], [-3.69, 1.0, 23.02], [-8.51, 5.7, 23.85], [-3.58, 1.32, 24.59], [-10.25, 4.2, 25.03], [-2.47, 2.48, 24.86], [-9.27, 5.49, 25.26], [-9.81, 1.61, 25.46], [-10.36, 6.76, 25.39], [-1.12, 2.86, 25.65], [-8.44, 5.4, 26.6], [-6.2, 5.48, 7.4], [-5.94, 0.56, 9.36], [-7.94, 3.47, 8.19], [-4.99, 1.62, 8.66], [-7.02, 4.82, 8.51], [-7.45, 0.99, 9.21], [-3.23, 5.86, 9.3], [-8.44, 2.27, 9.08], [-6.17, 4.31, 9.87], [-8.65, 2.71, 10.64], [-6.15, 4.7, 11.4], [-5.6, 0.84, 11.31], [-5.16, 5.97, 11.68], [-4.7, 2.24, 11.83], [-7.57, 5.14, 12.03], [-5.73, 3.39, 12.26], [-3.71, 6.33, 12.25], [-8.64, 1.92, 13.09], [-3.77, 6.65, 13.83], [-8.62, 2.18, 14.68], [-5.64, 5.11, 14.83], [-7.66, 3.44, 15.0], [-4.7, 6.4, 15.12], [-5.22, 2.52, 15.23], [-8.07, 0.85, 15.41], [-6.18, 3.78, 15.55], [-3.77, 6.16, 16.41], [-6.2, 4.04, 17.15], [-3.74, 6.42, 18.0], [-8.07, 2.51, 18.15], [-5.22, 0.84, 18.33], [-7.14, 3.8, 18.44], [-5.22, 6.76, 18.56], [-3.2, 5.08, 18.73], [-8.62, 1.18, 18.88], [-6.2, 3.55, 19.73], [-8.64, 1.44, 20.47], [-6.19, 3.81, 21.32], [-3.33, 6.76, 21.29], [-5.25, 5.08, 21.62], [-4.69, 1.2, 21.77], [-7.67, 4.14, 21.86], [-5.61, 2.49, 22.04], [-3.78, 5.45, 22.14], [-8.95, 0.65, 23.04], [-3.79, 5.78, 23.72], [-8.55, 1.16, 24.51], [-5.76, 4.32, 24.61], [-7.5, 2.33, 24.18], [-4.69, 5.48, 25.05], [-4.99, 1.89, 25.14], [-3.12, -0.01, 25.37], [-6.32, 2.89, 25.12], [-3.78, 5.05, 26.3], [-6.03, 1.34, 46.02], [-0.19, 0.41, 46.38], [-4.04, 0.08, 45.74], [-2.91, 2.55, 45.5], [-6.19, 5.18, 45.15], [-8.01, 1.72, 44.75], [-5.28, 2.04, 44.04], [-3.41, 1.84, 43.84], [-1.1, 1.31, 43.6], [-3.29, 0.2, 42.83], [-3.06, 3.21, 42.67], [-7.23, 2.36, 42.54], [-7.26, 6.16, 41.23], [-5.27, 1.89, 41.14], [-8.6, 1.53, 40.74], [-1.15, 0.36, 40.41], [-4.91, 3.22, 39.92], [-3.1, 2.9, 39.65], [-3.87, 0.03, 39.13], [-4.51, 6.54, 38.87], [-5.82, 2.57, 38.37], [-8.13, 1.39, 38.04], [-1.7, 1.04, 37.64], [-5.81, 0.19, 37.55], [-5.88, 4.0, 36.23], [-6.32, 6.57, 36.15], [-3.56, 2.79, 35.74], [-5.86, 1.62, 35.41], [-3.53, 1.06, 34.92], [-1.72, 0.74, 34.65], [-8.59, 1.29, 34.13], [-6.78, 0.96, 33.87], [-4.44, 0.4, 33.37], [-3.09, 2.65, 33.04], [-6.41, 2.3, 32.64], [-0.75, 1.44, 32.6], [-4.51, 1.83, 31.25], [-8.5, 0.88, 31.21], [-2.24, 0.56, 30.89], [-7.17, 6.42, 30.34], [-4.74, 5.81, 29.88], [-6.38, 2.26, 29.62], [-3.29, 2.55, 29.29], [-1.54, 2.11, 28.89], [-5.98, 5.14, 28.49], [-1.73, 0.38, 28.25], [-4.98, 0.78, 27.82], [-4.89, 3.16, 27.7], [-2.38, 4.76, 46.02], [-6.28, 3.83, 46.38], [-10.13, 3.5, 45.74], [-9.0, 5.97, 45.5], [-9.84, 1.76, 45.15], [-4.35, 5.14, 44.75], [-11.37, 5.46, 44.04], [-9.5, 5.26, 43.84], [-7.19, 4.73, 43.6], [-9.38, 3.62, 42.83], [-9.15, 6.63, 42.67], [-3.57, 5.78, 42.54], [-1.17, 2.74, 41.23], [-11.36, 5.31, 41.14], [-4.95, 4.95, 40.74], [-7.24, 3.78, 40.41], [-11.0, 6.64, 39.92], [-9.19, 6.32, 39.65], [-9.97, 3.45, 39.13], [-8.16, 3.12, 38.87], [-2.17, 5.99, 38.37], [-4.47, 4.81, 38.04], [-7.79, 4.46, 37.64], [-2.16, 3.61, 37.55], [-9.53, 0.58, 36.23], [-9.98, 3.14, 36.15], [-9.66, 6.21, 35.74], [-2.21, 5.04, 35.41], [-9.62, 4.48, 34.92], [-7.81, 4.16, 34.65], [-4.93, 4.71, 34.13], [-3.12, 4.38, 33.87], [-10.54, 3.83, 33.37], [-9.18, 6.07, 33.04], [-2.76, 5.72, 32.64], [-6.89, 4.9, 32.54], [-10.54, 5.25, 31.19], [-5.02, 4.44, 31.07], [-8.31, 3.95, 30.87], [-10.53, 2.82, 30.46], [-8.16, 2.27, 30.04], [-2.94, 5.33, 29.52], [-9.71, 5.95, 28.97], [-7.82, 6.06, 28.51], [-9.18, 1.71, 28.5], [-6.83, 2.91, 26.62], [-1.49, 3.15, 27.22], [-11.76, 6.29, 27.59]], "largest_force_eV_per_A": 0.062}, "notes_on_the_results": {"warnings": ["The slab of SiO₂ carries a field, by which its levels are put 0.28 eV higher at the interface than in its middle. The values are less sure for that.", "Alone, the slab of SiO₂ has states deep in its gap, as a face that isn't fully reconstructed does. Its bare levels, the dipole and the work may therefore be far from a real surface's, and so may the line-up where the crystals hardly bond.", "The joined cell has rearranged, moving an atom of O in LaNbO₄ by 2.0 Å, and another search could end elsewhere.", "The crystals have begun to react or mix, and the values include that. These atoms have lost at least half of their shortest bonds to their own crystal, and are bonded to the other: 1 O of LaNbO₄ (from Nb to Si).", "Alone, the slab of SiO₂ has rearranged, moving an atom of O by 1.9 Å. Its bare levels are that slab's, and the work is measured against it.", "The method joins the film to the table's slab again only where under 0.5 J/m² of work is left, so this joined cell is the search's own, and may not be the lowest. A lower one would have a higher work, and could have another line-up and dipole.", "The comparison with measurements had each search's own bare slabs and joined cell, so it doesn't test a work that is found this way."]}, "run_times": ["structure search with the learned potential PET-MAD and D3 (204 atoms): 505 s on 16 vCPUs (Intel Xeon).", "r²SCAN+rVV10 potentials and edges of a bulk crystal in our DFT code, 2 runs (9 to 12 atoms): 7 to 8 s each on 16 vCPUs (AMD EPYC).", "HSE06 band edges of a bulk crystal in our DFT code, 2 runs (9 to 12 atoms): 16 to 18 s each on 16 vCPUs (AMD EPYC, Intel Xeon).", "r²SCAN+rVV10 relaxation of a slab in our DFT code, 3 runs (96 to 204 atoms): 124 to 367 s each on 16 vCPUs (AMD EPYC).", "r²SCAN+rVV10 single point of a slab in our DFT code, 3 runs (96 to 204 atoms): 73 to 184 s each on 16 vCPUs (AMD EPYC, Intel Xeon).", "r²SCAN+rVV10 single point of the table's slab in our DFT code (108 atoms): 57 s on 16 vCPUs (Intel Xeon).", "HSE06 band edges of SiO₂, at listed points and over the zone, in our DFT code (9 atoms): 8 s on 16 vCPUs (AMD EPYC).", "HSE06 band edges of LaNbO₄, at listed points and over the zone, in our DFT code (12 atoms): 19 s on 16 vCPUs (AMD EPYC)."]}